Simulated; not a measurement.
{"material": "Pmc2₁ InGaN₂(010) [wurtzite (10-10)] on Pna2₁ MgGeN₂(010)", "family": "junctions of semiconductors and insulators", "design": {"substrate": "MgGeN2", "film": "InGaN2", "fit": 1}, "method": "One abrupt interface between two stoichiometric slabs in vacuum, at 0 K, with the film strained to the substrate. Indices are on the axes of each space group's standard setting. Each crystal was relaxed beforehand in r²SCAN+rVV10 in VASP. The learned potential PET-MAD ranked its faces and endings, and with D3 chose the arrangement, and but for magnetic metals and some other magnets set the film's thinning and inner displacements and each slab's far face, which DFT holds as they are. r²SCAN+rVV10 in our DFT code (PAW, 480 eV, dipole correction) relaxed up to 6 Å on each side of the interface, and the same atoms of each slab alone, for up to three pairs of endings. The values are those of the pair with the highest work of separation less the cost of its two cuts, which is the potential's less what the bare slabs gain in DFT. Band edges are those of the unstrained bulk crystals in HSE06, plus any spin–orbit shift from r²SCAN in VASP, lined up by the atoms' potentials in each slab's middle, and followed to the interface along any field there.", "check_against_measurements": {"summary": "The valence offsets were compared with published measurements on 103 pairs, whatever face was measured, and the conduction offsets on 40, many of them derived from measured gaps. They were 0.91 and 0.93 eV off (root mean square). Half of the valence offsets were within 0.38 eV, but 19 missed by over 1 eV, and the worst by 3.9 eV. Sorted afterwards, those with a face that is said to be made neutral by a partly filled plane, or with a warning of a field, did no better than predicting no change, and those with a gap of over 6 eV were about 1.2 eV off. The work and the dipole are unchecked. About a fifth of the library was added after this comparison: most of its magnets, ordered alloys and semimetals, every crystal of over 24 atoms, and those with Pr, Nd or a noble gas.", "properties": {"valence offset": {"bar": "missed, with a mean error in a change of 0.92 eV, against a bar of 0.35 and 1.76 for predicting no change", "least_change_taken_as_resolved": "0.95 eV"}, "conduction offset": {"bar": "missed, with a mean error in a change of 0.70 eV, against a bar of 0.35 and 1.42 for predicting no change", "least_change_taken_as_resolved": "0.95 eV"}}}, "warnings": ["Under this face, InGaN₂'s ordered cell has planes with unlike shares of In and Ga, where a random alloy's are alike. So its bare levels and the values belong to this ordering and ending, and needn't be the alloy's.", "InGaN₂ is a small ordered cell, which stands for a crystal whose mixed atoms are usually disordered. Its gap and band edges may differ from a random one's by a few tenths of an eV.", "Nothing tests how far the two crystals would react in time, or whether this interface could be grown. Other faces, endings or oxygen contents can give very different values."], "substrate": {"formula": "MgGeN2", "space_group": "Pna2_1", "lattice_lengths_A": [5.491, 6.593, 5.162], "face": "(010)", "cells_in_the_ending": 1, "outer_planes_before_relaxing": "MgGeN₂, MgGeN₂ at 1.8 Å", "on_the_relaxed_bare_face": "each element's outermost atom lies at a depth of 0.0 Å for N, 0.2 Å for Mg and 0.4 Å for Ge", "hse06_gap_eV": 4.17, "r2scan_rvv10_gap_without_spin_orbit_coupling_eV": 3.33, "spin_orbit_coupling_included": true, "bare_ionisation_energy_eV": 6.53, "bare_electron_affinity_eV": 2.37}, "film": {"formula": "InGaN2", "space_group": "Pmc2_1", "lattice_lengths_A": [3.341, 5.848, 5.45], "face": "(010)", "cells_in_the_ending": 1, "outer_planes_before_relaxing": "GaN, InN at 1.0 Å", "on_the_relaxed_bare_face": "each element's outermost atom lies at a depth of 0.0 Å for N, 0.3 Å for Ga and 0.9 Å for In", "note": "The lattice lengths are the unstrained crystal's, and the bare levels the strained film's.", "hse06_gap_eV": 1.59, "r2scan_rvv10_gap_without_spin_orbit_coupling_eV": 0.82, "spin_orbit_coupling_included": true, "bare_ionisation_energy_eV": 6.45, "bare_electron_affinity_eV": 4.86}, "fit": "3 cells of InGaN₂(010) on 2 of MgGeN₂(010), with [001] along [100], in 56.7 Å² and 192 atoms; the film is strained by +3.0% and +0.8% in the plane and −1.4% along its normal", "values": {"valence_offset_eV": 0.06, "conduction_offset_eV": -2.51, "work_of_separation_J_per_m2": 1.84, "shortest_distance_across_A": 1.88, "interface_dipole_eV": -0.02, "alignment": "between types I and II, as the two valence edges are nearly level"}, "standard_errors": {}, "definitions": {"valence_offset_eV": "The film's valence edge less the substrate's.", "conduction_offset_eV": "The film's conduction edge less the substrate's.", "work_of_separation_J_per_m2": "The energy to part the interface into two relaxed slabs, with the film still strained.", "shortest_distance_across_A": "The shortest distance between an atom of the substrate and one of the film.", "interface_dipole_eV": "How far joining raises the film's levels against the substrate's, from where a common vacuum level puts them."}, "search": ["the learned potential PET-MAD, with D3's dispersion, relaxed 64 placings of 4 pairs of endings, and has a work of separation of 1.78 J/m² for this one", "MgGeN₂ ends, before relaxing and in one cell of its face, in MgGeN₂, MgGeN₂ at 1.8 Å", "InGaN₂ ends, before relaxing and in one cell of its face, in GaN, InN at 1.0 Å", "InGaN₂'s indices are on its ordered cell's axes, and its (010) is the (10-10) face of its parent wurtzite"], "other_endings": ["in the same DFT with InGaN₂ ending in InN, GaN at 1.0 Å, GaN at 2.8 Å, which ranks 0.11 J/m² behind: valence offset +1.14 eV, conduction offset −1.43 eV, dipole +0.44 eV and work of separation 1.70 J/m², with a bare ionisation energy of 5.83 eV for InGaN₂ and N–N nearest across (its joined cell's furthest atom, of Ge, moved 0.54 Å)", "in the same DFT with MgGeN₂ ending in another arrangement of the same planes and InGaN₂ ending in InN, GaN at 1.0 Å, GaN at 2.8 Å, which ranks 0.32 J/m² behind: valence offset +1.04 eV, conduction offset −1.53 eV, dipole +0.37 eV and work of separation 1.59 J/m², with a bare ionisation energy of 6.50 eV for MgGeN₂, a bare ionisation energy of 5.83 eV for InGaN₂ and N–Mg nearest across (its joined cell's furthest atom, of Ge, moved 0.46 Å)"], "bonding": "shortest distance across 1.88 Å (Ga–N, the film's atom first); contacts within 1.17 times their covalent radii and 0.7 Å of both atoms' shortest: Ga–N 3.5 per nm² at 1.88–1.94 Å, N–Ge 3.5 per nm² at 1.93–2.00 Å, Ga–Mg 1.8 per nm² at 2.94 Å, In–Mg 1.8 per nm² at 3.20 Å", "structure": {"cell_A": [[0.0, 5.491, 0.0], [-10.324, 0.0, 0.0], [0.0, 0.0, 56.0]], "symbols": "N Ge Mg N N Mg Ge N N Ge Mg N N Mg Ge N N Ge Mg N N Mg Ge N N Ge Mg N N Mg Ge N N Ge Mg N N Mg Ge N N Ge Mg N N Mg Ge N N Ge Mg N N Mg Ge N N Ge Mg N N Mg Ge N N Ge Mg N N Mg Ge N N Ge Mg N N Mg Ge N N Ge Mg N N Mg Ge N N Ge Mg N N Mg Ge N N Ga N In In N Ga N N Ga N In In N Ga N N Ga N In In N Ga N N Ga N In In N Ga N N Ga N In In N Ga N N Ga N In In N Ga N N Ga N In In N Ga N N Ga N In In N Ga N N Ga N In In N Ga N N Ga N In In N Ga N N Ga N In In N Ga N N Ga N In In N Ga N", "substrate_atoms": 96, "positions_from_the_learned_potential_A": [[-2.08, 2.25, 7.34], [-2.7, 0.68, 7.77], [-0.08, 2.25, 7.5], [-4.45, 0.36, 7.61], [-1.88, 5.14, 9.02], [-2.59, 3.25, 9.07], [-0.02, 5.09, 9.12], [-4.69, 3.3, 9.23], [-4.67, 0.56, 10.65], [-0.05, 2.35, 10.76], [-2.58, 0.47, 10.82], [-1.9, 2.43, 10.88], [-4.48, 3.08, 12.3], [-0.0, 5.02, 12.4], [-2.62, 3.15, 12.42], [-2.09, 4.94, 12.54], [-2.09, 2.2, 13.94], [-2.62, 0.4, 14.06], [-0.0, 2.28, 14.07], [-4.48, 0.33, 14.18], [-1.9, 5.16, 15.59], [-2.58, 3.21, 15.7], [-0.04, 5.09, 15.72], [-4.67, 3.3, 15.83], [-4.67, 0.55, 17.24], [-0.04, 2.34, 17.35], [-2.58, 0.47, 17.37], [-1.9, 2.42, 17.48], [-4.48, 3.08, 18.89], [-0.0, 5.02, 19.0], [-2.62, 3.15, 19.01], [-2.09, 4.94, 19.13], [-2.09, 2.2, 20.53], [-2.62, 0.4, 20.65], [-0.0, 2.28, 20.67], [-4.47, 0.34, 20.77], [-1.9, 5.15, 22.18], [-2.61, 3.21, 22.3], [-0.03, 5.08, 22.27], [-4.72, 3.3, 22.41], [-4.69, 0.57, 23.84], [-0.05, 2.34, 23.87], [-2.58, 0.44, 24.01], [-1.88, 2.37, 24.03], [-4.27, 3.28, 25.34], [-10.17, 5.05, 25.48], [-2.45, 3.22, 25.56], [-1.88, 4.97, 25.68], [-7.24, 2.25, 7.34], [-7.86, 0.68, 7.77], [-5.24, 2.25, 7.5], [-9.62, 0.36, 7.61], [-7.04, 5.14, 9.02], [-7.75, 3.25, 9.07], [-5.18, 5.09, 9.12], [-9.85, 3.3, 9.23], [-9.84, 0.56, 10.65], [-5.21, 2.35, 10.76], [-7.74, 0.47, 10.82], [-7.06, 2.43, 10.88], [-9.64, 3.08, 12.3], [-5.16, 5.02, 12.4], [-7.78, 3.15, 12.42], [-7.25, 4.94, 12.54], [-7.25, 2.2, 13.94], [-7.78, 0.4, 14.06], [-5.16, 2.28, 14.07], [-9.64, 0.33, 14.18], [-7.06, 5.16, 15.59], [-7.74, 3.21, 15.7], [-5.2, 5.09, 15.72], [-9.84, 3.3, 15.83], [-9.84, 0.55, 17.24], [-5.2, 2.34, 17.35], [-7.74, 0.47, 17.37], [-7.06, 2.42, 17.48], [-9.64, 3.08, 18.89], [-5.16, 5.02, 19.0], [-7.78, 3.15, 19.01], [-7.25, 4.94, 19.13], [-7.25, 2.2, 20.53], [-7.78, 0.4, 20.65], [-5.16, 2.28, 20.67], [-9.64, 0.34, 20.75], [-7.05, 5.17, 22.18], [-7.7, 3.21, 22.33], [-5.2, 5.1, 22.3], [-9.81, 3.31, 22.38], [-9.78, 0.58, 23.74], [-5.12, 2.38, 24.01], [-7.73, 0.5, 23.95], [-7.0, 2.42, 24.19], [-9.71, 3.1, 25.37], [-5.36, 4.94, 25.43], [-7.92, 3.13, 25.62], [-7.45, 4.94, 25.75], [-1.44, 4.95, 48.66], [-1.44, 3.17, 48.36], [-10.05, 2.41, 47.83], [-10.05, 0.25, 47.81], [-10.05, 3.05, 45.67], [-10.05, 5.22, 45.64], [-1.44, 0.27, 44.79], [-1.44, 2.24, 44.7], [-1.44, 4.99, 42.99], [-1.44, 3.03, 42.91], [-10.05, 2.46, 42.05], [-10.05, 0.28, 41.97], [-10.05, 3.02, 39.95], [-10.05, 5.21, 39.88], [-1.44, 0.28, 39.01], [-1.44, 2.24, 38.93], [-1.44, 4.99, 37.23], [-1.44, 3.03, 37.15], [-10.05, 2.46, 36.28], [-10.05, 0.28, 36.21], [-10.05, 3.02, 34.19], [-10.05, 5.21, 34.11], [-1.44, 0.28, 33.24], [-1.44, 2.24, 33.16], [-1.34, 4.99, 31.44], [-1.37, 3.02, 31.36], [-10.06, 2.48, 30.27], [-10.04, 0.27, 30.2], [-10.09, 2.99, 27.94], [-10.0, 5.25, 27.94], [-1.74, 0.36, 27.32], [-1.73, 2.31, 27.18], [-4.88, 4.95, 48.66], [-4.89, 3.17, 48.36], [-3.16, 2.41, 47.83], [-3.16, 0.25, 47.81], [-3.17, 3.05, 45.67], [-3.16, 5.22, 45.64], [-4.88, 0.27, 44.79], [-4.89, 2.24, 44.7], [-4.88, 4.99, 42.99], [-4.88, 3.03, 42.91], [-3.16, 2.46, 42.05], [-3.16, 0.28, 41.97], [-3.16, 3.02, 39.95], [-3.16, 5.21, 39.88], [-4.88, 0.28, 39.01], [-4.88, 2.24, 38.93], [-4.88, 4.99, 37.23], [-4.88, 3.03, 37.15], [-3.16, 2.46, 36.28], [-3.16, 0.28, 36.21], [-3.16, 3.02, 34.19], [-3.16, 5.21, 34.11], [-4.88, 0.28, 33.24], [-4.88, 2.24, 33.16], [-4.87, 4.99, 31.48], [-4.88, 3.04, 31.42], [-3.13, 2.47, 30.63], [-3.1, 0.31, 30.6], [-3.18, 3.02, 28.57], [-3.15, 5.17, 28.51], [-4.88, 0.38, 28.16], [-4.9, 2.13, 27.87], [-8.33, 4.95, 48.66], [-8.33, 3.17, 48.36], [-6.61, 2.41, 47.83], [-6.6, 0.25, 47.81], [-6.61, 3.05, 45.67], [-6.6, 5.22, 45.64], [-8.33, 0.27, 44.79], [-8.33, 2.24, 44.7], [-8.33, 4.99, 42.99], [-8.33, 3.03, 42.91], [-6.6, 2.46, 42.05], [-6.6, 0.28, 41.97], [-6.6, 3.02, 39.95], [-6.6, 5.21, 39.88], [-8.33, 0.28, 39.01], [-8.33, 2.24, 38.93], [-8.33, 4.99, 37.23], [-8.33, 3.03, 37.15], [-6.6, 2.46, 36.28], [-6.6, 0.28, 36.21], [-6.6, 3.02, 34.19], [-6.6, 5.21, 34.11], [-8.33, 0.28, 33.24], [-8.33, 2.24, 33.16], [-8.42, 4.99, 31.44], [-8.41, 3.02, 31.36], [-6.64, 2.47, 30.66], [-6.66, 0.31, 30.62], [-6.6, 3.02, 28.6], [-6.59, 5.16, 28.55], [-8.04, 0.3, 27.39], [-8.08, 2.25, 27.32]], "relaxed_positions_A": [[-2.08, 2.25, 7.34], [-2.7, 0.68, 7.77], [-0.08, 2.25, 7.5], [-4.45, 0.36, 7.61], [-1.88, 5.14, 9.02], [-2.59, 3.25, 9.07], [-0.02, 5.09, 9.12], [-4.69, 3.3, 9.23], [-4.67, 0.56, 10.65], [-0.05, 2.35, 10.76], [-2.58, 0.47, 10.82], [-1.9, 2.43, 10.88], [-4.48, 3.08, 12.3], [-0.0, 5.02, 12.4], [-2.62, 3.15, 12.42], [-2.09, 4.94, 12.54], [-2.09, 2.2, 13.94], [-2.62, 0.4, 14.06], [-0.0, 2.28, 14.07], [-4.48, 0.33, 14.18], [-1.9, 5.16, 15.59], [-2.58, 3.21, 15.7], [-0.04, 5.09, 15.72], [-4.67, 3.3, 15.83], [-4.67, 0.55, 17.24], [-0.04, 2.34, 17.35], [-2.58, 0.47, 17.37], [-1.9, 2.42, 17.48], [-4.48, 3.08, 18.89], [-0.0, 5.02, 19.0], [-2.62, 3.15, 19.01], [-2.09, 4.94, 19.13], [-2.09, 2.2, 20.53], [-2.62, 0.4, 20.65], [-0.0, 2.28, 20.67], [-4.48, 0.33, 20.78], [-1.9, 5.16, 22.19], [-2.61, 3.21, 22.3], [-0.04, 5.08, 22.28], [-4.72, 3.29, 22.42], [-4.69, 0.56, 23.86], [-0.05, 2.34, 23.88], [-2.59, 0.44, 24.01], [-1.89, 2.37, 24.04], [-4.28, 3.26, 25.37], [-10.18, 5.05, 25.47], [-2.46, 3.21, 25.58], [-1.89, 4.97, 25.69], [-7.24, 2.25, 7.34], [-7.86, 0.68, 7.77], [-5.24, 2.25, 7.5], [-9.62, 0.36, 7.61], [-7.04, 5.14, 9.02], [-7.75, 3.25, 9.07], [-5.18, 5.09, 9.12], [-9.85, 3.3, 9.23], [-9.84, 0.56, 10.65], [-5.21, 2.35, 10.76], [-7.74, 0.47, 10.82], [-7.06, 2.43, 10.88], [-9.64, 3.08, 12.3], [-5.16, 5.02, 12.4], [-7.78, 3.15, 12.42], [-7.25, 4.94, 12.54], [-7.25, 2.2, 13.94], [-7.78, 0.4, 14.06], [-5.16, 2.28, 14.07], [-9.64, 0.33, 14.18], [-7.06, 5.16, 15.59], [-7.74, 3.21, 15.7], [-5.2, 5.09, 15.72], [-9.84, 3.3, 15.83], [-9.84, 0.55, 17.24], [-5.2, 2.34, 17.35], [-7.74, 0.47, 17.37], [-7.06, 2.42, 17.48], [-9.64, 3.08, 18.89], [-5.16, 5.02, 19.0], [-7.78, 3.15, 19.01], [-7.25, 4.94, 19.13], [-7.25, 2.2, 20.53], [-7.78, 0.4, 20.65], [-5.16, 2.28, 20.67], [-9.64, 0.34, 20.75], [-7.05, 5.17, 22.19], [-7.7, 3.21, 22.33], [-5.2, 5.09, 22.31], [-9.81, 3.31, 22.39], [-9.78, 0.58, 23.75], [-5.12, 2.37, 24.02], [-7.73, 0.5, 23.96], [-7.0, 2.42, 24.2], [-9.72, 3.1, 25.38], [-5.36, 4.94, 25.45], [-7.93, 3.13, 25.63], [-7.46, 4.94, 25.77], [-1.44, 4.95, 48.68], [-1.44, 3.17, 48.38], [-10.05, 2.4, 47.85], [-10.04, 0.24, 47.83], [-10.05, 3.05, 45.69], [-10.05, 5.22, 45.66], [-1.44, 0.27, 44.81], [-1.44, 2.23, 44.72], [-1.44, 4.98, 43.01], [-1.44, 3.02, 42.94], [-10.04, 2.46, 42.07], [-10.05, 0.27, 41.99], [-10.05, 3.02, 39.97], [-10.05, 5.2, 39.9], [-1.44, 0.28, 39.03], [-1.44, 2.24, 38.95], [-1.44, 4.98, 37.25], [-1.44, 3.02, 37.17], [-10.04, 2.46, 36.3], [-10.05, 0.27, 36.23], [-10.05, 3.02, 34.21], [-10.05, 5.2, 34.13], [-1.44, 0.28, 33.26], [-1.44, 2.24, 33.19], [-1.34, 4.99, 31.46], [-1.37, 3.02, 31.38], [-10.06, 2.48, 30.3], [-10.04, 0.26, 30.22], [-10.1, 2.99, 27.92], [-10.01, 5.25, 27.98], [-1.75, 0.36, 27.34], [-1.73, 2.3, 27.2], [-4.88, 4.95, 48.68], [-4.88, 3.17, 48.38], [-3.16, 2.4, 47.85], [-3.16, 0.24, 47.83], [-3.16, 3.05, 45.69], [-3.16, 5.22, 45.66], [-4.88, 0.27, 44.81], [-4.89, 2.23, 44.72], [-4.88, 4.98, 43.01], [-4.88, 3.02, 42.94], [-3.16, 2.46, 42.07], [-3.16, 0.27, 41.99], [-3.16, 3.02, 39.97], [-3.16, 5.2, 39.9], [-4.88, 0.28, 39.03], [-4.88, 2.24, 38.95], [-4.88, 4.98, 37.25], [-4.88, 3.02, 37.17], [-3.16, 2.46, 36.3], [-3.16, 0.27, 36.23], [-3.16, 3.02, 34.21], [-3.16, 5.2, 34.13], [-4.88, 0.28, 33.26], [-4.88, 2.24, 33.19], [-4.87, 4.98, 31.5], [-4.88, 3.03, 31.44], [-3.13, 2.47, 30.65], [-3.1, 0.31, 30.62], [-3.17, 3.03, 28.58], [-3.14, 5.17, 28.54], [-4.88, 0.38, 28.2], [-4.91, 2.14, 27.92], [-8.33, 4.95, 48.68], [-8.33, 3.17, 48.38], [-6.61, 2.4, 47.85], [-6.6, 0.24, 47.83], [-6.61, 3.05, 45.69], [-6.6, 5.22, 45.66], [-8.32, 0.27, 44.81], [-8.33, 2.23, 44.72], [-8.32, 4.98, 43.01], [-8.32, 3.02, 42.94], [-6.6, 2.46, 42.07], [-6.6, 0.27, 41.99], [-6.6, 3.02, 39.97], [-6.6, 5.2, 39.9], [-8.32, 0.28, 39.03], [-8.32, 2.24, 38.95], [-8.32, 4.98, 37.25], [-8.32, 3.02, 37.17], [-6.6, 2.46, 36.3], [-6.6, 0.27, 36.23], [-6.6, 3.02, 34.21], [-6.6, 5.2, 34.13], [-8.32, 0.28, 33.26], [-8.32, 2.24, 33.19], [-8.42, 4.98, 31.47], [-8.41, 3.02, 31.38], [-6.65, 2.47, 30.68], [-6.66, 0.31, 30.65], [-6.62, 3.03, 28.62], [-6.6, 5.16, 28.58], [-8.05, 0.31, 27.41], [-8.1, 2.25, 27.34]], "largest_force_eV_per_A": 0.054}, "run_times": ["structure search with the learned potential PET-MAD and D3 (192 atoms): 439 s on 16 vCPUs (AMD EPYC).", "r²SCAN+rVV10 potentials and edges of a bulk crystal in our DFT code, 2 runs (8 to 16 atoms): 4 to 9 s each on 16 vCPUs (AMD EPYC).", "HSE06 band edges of a bulk crystal in our DFT code, 2 runs (8 to 16 atoms): 14 to 22 s each on 16 vCPUs (AMD EPYC).", "r²SCAN+rVV10 relaxation of a slab in our DFT code, 7 runs (96 to 192 atoms): 83 to 935 s each on 16 vCPUs (AMD EPYC).", "r²SCAN+rVV10 single point of a slab in our DFT code, 7 runs (96 to 192 atoms): 31 to 235 s each on 16 vCPUs (AMD EPYC, Intel Xeon)."]}